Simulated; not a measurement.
{"formula": "Pd(AsF6)2", "space_group": "P-1", "property": "Seebeck coefficient against doping and temperature", "of": {"carriers": "holes"}, "method": {"name": "Boltzmann equation at a constant relaxation time, on HSE06's bands with spin–orbit coupling, as our own script fitted them to its levels and r²SCAN's", "program": "The DFT code and BoltzTraP2 26.3.1", "known_error": "In our tests on 16 doped crystals with gaps under 1 eV in r²SCAN, it missed 66 measured coefficients by 20 μV/K in the median, and nine in ten by under 70. Our checks add no k-points between the lines that a note describes, so a value can occasionally be off by several times what they show, above all where many bands cross near an edge, as in a supercell."}, "notes": ["Each mass is that of one parabolic band with as many holes and the same conductivity or Seebeck coefficient.", "While one sign of carrier conducts, the coefficient depends on how the relaxation time changes with energy, and not on its length. The second set of values has scattering in proportion to the density of states, which in doped crystals missed measurements by more, nearly always falling short, and sometimes had the wrong sign.", "The highest power factor is sought among the dopings of 10¹⁷ to 10²¹ per cm³ that give the coefficient the carriers' own sign, and leave the Fermi level within 0.5 eV of the gap.", "Doping only moves the Fermi level in the static crystal's bands, which is crude at 10²¹ per cm³. Phonon drag and polarons are left out, and whether the crystal can be so doped or so heated isn't calculated.", "The remaining notes are on the crystal's structure and ground state.", "A crystal with this formula and space group has been made, but this one began from another, predicted structure, and needn't have the same arrangement of atoms."], "caution": "Some of these results are doubtful; see the notes after them.", "structure": {"cell": {"a": 5.056, "b": 5.065, "c": 8.264, "alpha": 86.21, "beta": 76.09, "gamma": 68.38}, "sites": [["Pd", "1a", 0, 0, 0], ["As", "2i", 0.4746, 0.7658, 0.2693], ["F", "2i", 0.2821, 0.2011, 0.9362], ["F", "2i", 0.238, 0.7152, 0.4391], ["F", "2i", 0.2898, 0.1808, 0.6335], ["F", "2i", 0.26, 0.7094, 0.1282], ["F", "2i", 0.2783, 0.1189, 0.2596], ["F", "2i", 0.3293, 0.59, 0.7641]], "relaxed_in": "r²SCAN+rVV10", "starting_structure": "a guess, made by putting other elements into another crystal's structure, and relaxing or resizing it with learned potentials"}, "values": {"net_doping_per_cm3": [1e+18, 1e+19, 1e+20, 1e+21], "seebeck_coefficient_microvolt_per_K": {"300 K": [796, 597, 398, 194], "600 K": [800, 602, 403, 197], "900 K": [800, 602, 403, 197]}, "seebeck_coefficient_with_scattering_by_density_of_states_microvolt_per_K": {"300 K": [804, 606, 407, 204], "600 K": [808, 610, 410, 205], "900 K": [806, 608, 409, 203]}, "seebeck_coefficient_by_axis_microvolt_per_K": {"best conducting": {"300 K": [792, 594, 395, 190], "600 K": [798, 600, 400, 195], "900 K": [799, 600, 401, 195]}, "second": {"300 K": [815, 616, 417, 214], "600 K": [812, 614, 415, 209], "900 K": [809, 610, 411, 205]}, "third": {"300 K": [null, null, null, null], "600 K": [null, null, null, null], "900 K": [null, null, null, null]}}, "conductivity_over_relaxation_time_1e18_per_ohm_m_s": {"300 K": [0.00092, 0.0092, 0.091, 0.85], "600 K": [0.00055, 0.0055, 0.054, 0.5], "900 K": [0.00039, 0.0038, 0.038, 0.35]}, "conductivity_over_relaxation_time_by_axis_1e18_per_ohm_m_s": {"best conducting": {"300 K": [0.0023, 0.023, 0.23, 2.2], "600 K": [0.0014, 0.014, 0.14, 1.2], "900 K": [0.00095, 0.0095, 0.094, 0.86]}, "second": {"300 K": [0.0004, 0.004, 0.039, 0.38], "600 K": [0.00027, 0.0027, 0.027, 0.25], "900 K": [0.0002, 0.002, 0.02, 0.18]}, "third": {"300 K": [null, null, null, null], "600 K": [null, null, null, null], "900 K": [null, null, null, null]}}, "fermi_level_below_the_valence_band_top_eV": {"300 K": [-0.21, -0.15, -0.09, -0.02], "600 K": [-0.44, -0.32, -0.2, -0.08], "900 K": [-0.68, -0.5, -0.32, -0.13]}, "conductivity_mass_in_electron_masses": {"300 K": [31, 31, 31, 33], "600 K": [51, 51, 52, 56], "900 K": [73, 73, 74, 80]}, "seebeck_mass_in_electron_masses": {"300 K": [10, 10, 10, 9.1], "600 K": [5.4, 5.4, 5.3, 4.7], "900 K": [3.6, 3.6, 3.5, 3.1]}, "highest_power_factor_over_relaxation_time_1e10_W_per_m_K2_s": {"300 K": 3.2, "600 K": 2.0, "900 K": 1.4}, "doping_at_that_power_factor_per_cm3": {"300 K": 1e+21, "600 K": 9e+20, "900 K": 9e+20}, "seebeck_coefficient_at_that_power_factor_microvolt_per_K": {"300 K": 197, "600 K": 204, "900 K": 208}, "gap_of_these_bands_eV": 2.97}, "ground_state": {"method": "r²SCAN+rVV10", "program": "dft", "energy_above_hull_meV_per_atom": 46, "magnetic_order": "none"}, "notes_on_the_results": {"notes": ["The holes are so heavy that they may hop rather than move in bands, which the calculation assumes.", "The bands are r²SCAN's, corrected by a fit to HSE06's own levels at 44 k-points. Near the edges the fit misses a point that is left out of it by about 1 meV, on average.", "The bands have a gap of 2.97 eV, against a gap of 0.97 eV in r²SCAN with spin–orbit coupling.", "Within 0.3 eV of their top, the valence bands have maxima at the zone-boundary point k = (0.5, 0.5, 0.5) (one valley). Here k is in the reciprocal axes of the conventional cell. Valleys with a barrier of under 15 meV between them count as one. Where two bands cross, the interpolation can make the crossing look like a valley.", "The sums count the calculated bands' states within 1.2 eV of the band edges, with BoltzTraP2's limit on the Fermi function's argument (fd._FD_XMAX) set to 60. For the second set, our script finds the mean squared velocity at each energy in bins of 0.005 meV, on up to eight randomly shifted k-meshes.", "BoltzTraP2 interpolated the bands from 850 k-points that symmetry leaves distinct, and misses further points near the edges by about 1 meV. The crystal's lattice planes lie up to 8.0 Å apart, so each k-point near a band edge was put on a line of 16 across the zone, at right angles to those planes. As a check, the sums were repeated with lines of half as many, and with a Fourier series that is smoother from one line to the next, each time with other random shifts. That changes the given tables of Seebeck coefficients and conductivities by 2% or less, with a coefficient's size taken as at least 86 μV/K and at most 500. The values along an axis are null wherever it conducts under 2% as well as the best, since the fit's errors of a few meV can exceed the bands' own dispersion along it.", "The values without an axis are for grains of all orientations side by side. In so low a symmetry the axes are the conductivity's principal ones, which are found anew at each doping and temperature. It can conduct under 5% as well along the third as it does at best, so the coefficient there is of little use.", "The remaining notes are on the crystal's structure and ground state.", "The crystal lies 46 meV per atom above another structure of this formula, one from our own calculations in space group P-1 too, with much the same sites but 4% smaller in volume.", "In our tests on compounds of Rh, Ir, Pd, Pt or Au with oxygen or a halogen, so narrow a gap in r²SCAN+rVV10 was typically 45 to 65% narrower than HSE06's, which may itself be too wide."]}, "run_times": {"this_property": ["r²SCAN single point (15 atoms, 60 k-points): 15 s on 4 vCPUs (AMD EPYC).", "r²SCAN single point (15 atoms, 224 k-points): 12 s on 16 vCPUs (AMD EPYC).", "r²SCAN single point with band energies, 2 runs (15 atoms, 120 k-points): 9 s (bands at 47 k-points) and 35 s (bands at 359 k-points) on 16 vCPUs (AMD EPYC).", "r²SCAN+SOC single point with band energies, 5 runs (15 atoms, 108 k-points): from 33 s (bands at 14 k-points) to 61 s (bands at 72 k-points) on 16 vCPUs (Intel Xeon), summing to 3.7 min.", "Gaussian-process model of a hybrid's correction to the bands, 3 runs: 1 s each on 4 vCPUs (AMD EPYC), summing to 3 s.", "HSE06+SOC single point with band energies, 2 runs (15 atoms, 24 k-points, light settings): 71 s (bands at 18 k-points) and 3.7 min (bands at 12 k-points) on 16 vCPUs.", "r²SCAN+SOC single point with band energies, 5 runs (15 atoms, 108 k-points): from 76 s (bands at 112 k-points) to 2.8 min (bands at 111 k-points) on 16 vCPUs (Intel Xeon), summing to 10 min.", "BoltzTraP2, band interpolation and Boltzmann transport, 3 runs (15 atoms, 4 bands): from 7 s (426 irreducible k-points) to 15 s (850 irreducible k-points) on 4 vCPUs (AMD EPYC), summing to 34 s.", "BoltzTraP2, band interpolation and search for valleys (15 atoms, 4 bands, 298 irreducible k-points): 3 s on 4 vCPUs (AMD EPYC).", "Together these used 5.3 vCPU-hours."]}}